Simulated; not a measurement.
{"series": "4 layers of H-MoTe₂, stacked as AbA BcB AbA BcB", "what_changes": "the vertical field", "about": "These values are gathered from the members' own records, and the series may have further members that aren't given here. A pair of members is compared in the methods that have both. The methods disagree on it if two put it in opposite orders, each by more than any stated margin, and it's otherwise too close to tell if one is within that margin. Signs are counted likewise. A percentage is null where the mean size is within the margin. Agreement between methods doesn't show that they're right.", "quantities": [{"quantity": "the gap in the stack, in eV", "methods_and_checks": ["Plane-wave PAW DFT in VASP, for free-standing layers with static nuclei, each in its method's own structure. Any values in HSE06 or the RPA are instead single points on the r²SCAN+rVV10 structures. Each layer's type of structure is assumed, and it may never have been made in that form. A stacking's letters are its planes' sites from the bottom, with capitals for the anions and a space between layers. A step is the electrostatic potential in the vacuum above less that below. The response to a field wasn't checked against measurements. The atoms are held."], "members": [{"member": "−2 V/nm", "r²SCAN+rVV10": 0.726, "rev-vdW-DF2": 0.698, "LDA": 0.677, "HSE06": 1.029}, {"member": "−1 V/nm", "r²SCAN+rVV10": 0.961, "rev-vdW-DF2": 0.798, "LDA": 0.759}, {"member": "−0.4 V/nm", "r²SCAN+rVV10": 1.017, "rev-vdW-DF2": 0.838, "LDA": 0.792}, {"member": "0 V/nm", "r²SCAN+rVV10": 1.033, "rev-vdW-DF2": 0.851, "LDA": 0.804, "HSE06": 1.368}, {"member": "+0.4 V/nm", "r²SCAN+rVV10": 1.024, "rev-vdW-DF2": 0.846, "LDA": 0.801}, {"member": "+1 V/nm", "r²SCAN+rVV10": 0.88, "rev-vdW-DF2": 0.789, "LDA": 0.769}, {"member": "+2 V/nm", "r²SCAN+rVV10": 0.625, "rev-vdW-DF2": 0.631, "LDA": 0.665, "HSE06": 0.929}], "agreement": {"margin": 0.003, "all methods": {"on_each_member's_sign": {"agree": 7, "disagree": 0}, "on_each_pair's_order": {"agree": 19, "disagree": 1, "too_close_to_tell": 1}}, "rev-vdW-DF2 against r²SCAN+rVV10": {"on_each_member's_sign": {"agree": 7, "disagree": 0}, "on_each_pair's_order": {"agree": 21, "disagree": 0}, "mean_difference": -0.116, "mean_absolute_difference_as_percent_of_the_mean_size": 13.2, "mean_absolute_difference_in_changes_between_members_as_percent_of_their_mean_size": 48.7}, "LDA against r²SCAN+rVV10": {"on_each_member's_sign": {"agree": 7, "disagree": 0}, "on_each_pair's_order": {"agree": 19, "disagree": 1, "too_close_to_tell": 1}, "mean_difference": -0.143, "mean_absolute_difference_as_percent_of_the_mean_size": 17.2, "mean_absolute_difference_in_changes_between_members_as_percent_of_their_mean_size": 64.9}, "HSE06 against r²SCAN+rVV10": {"on_each_member's_sign": {"agree": 3, "disagree": 0}, "on_each_pair's_order": {"agree": 3, "disagree": 0}, "mean_difference": 0.314, "mean_absolute_difference_as_percent_of_the_mean_size": 39.5, "mean_absolute_difference_in_changes_between_members_as_percent_of_their_mean_size": 7.8}}}]}